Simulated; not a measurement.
{"material": "amorphous Si₆₃Ta₃₀Y₇ oxide", "family": "silicate, aluminate and oxynitride glasses", "design": {"Al": 0, "Mg": 0, "Sr": 0, "La": 0, "Y": 7, "Sc": 0, "Ta": 30, "Ti": 0, "nitrogen": 0}, "nominal_atomic_percent": {"Si": 20.23, "Ta": 9.63, "Y": 2.25, "O": 67.9}, "method": "One small cell of this glass, which a learned potential quenched from the melt. r²SCAN in the DFT code relaxed the atoms without spin, in a cell whose volume the potential had set, and HSE06 was run on the result. A gap lies between a cell's highest filled and lowest empty levels at Γ, so tail and defect states count. The formation energy is from the elements' crystals and O₂ and N₂ molecules, with no correction. The quench is many orders of magnitude faster than any real melt's, and the glass has no hydrogen or pores, so a deposited film may be denser or lighter. This composition may crystallise or unmix when it is really melted.", "check_against_measurements": "None of these values has been checked against measurements.", "atoms_in_the_cell": {"O": 53, "Si": 17, "Ta": 7, "Y": 1}, "shows_crystalline_order": false, "formation_energy_ev_per_atom": -2.95, "r2scan_gap_ev": 3.42, "hse06_gap_ev": 4.537, "relaxation": {"converged": true, "steps": 13, "energy_change_ev": -0.231, "largest_force_left_ev_per_angstrom": 0.043}, "structure_from_the_learned_potential": {"cubic_cell_side_angstrom": 10.622, "positions_angstrom": {"O": [[5.985, 10.234, 4.559], [3.648, 8.742, 7.508], [1.319, 10.435, 9.872], [1.937, 4.832, 8.896], [6.784, 2.428, 6.788], [1.584, 2.21, 8.591], [4.457, 0.704, 1.609], [7.636, 7.951, 4.757], [2.304, 1.846, 0.479], [0.108, 4.039, 7.347], [9.568, 8.574, 3.209], [4.296, 5.633, 9.7], [4.26, 8.992, 2.878], [5.588, 7.575, 6.252], [0.171, 0.387, 5.181], [8.616, 5.175, 6.449], [7.608, 7.938, 7.641], [0.392, 6.458, 2.815], [8.335, 10.609, 5.997], [9.14, 5.269, 0.539], [10.283, 4.581, 4.626], [9.525, 8.605, 9.23], [1.623, 8.657, 3.07], [8.827, 2.75, 1.356], [4.262, 3.811, 8.014], [3.437, 6.169, 7.133], [7.924, 6.618, 2.392], [6.97, 1.018, 2.088], [0.162, 8.484, 0.914], [2.746, 10.5, 4.421], [7.018, 8.982, 2.345], [6.571, 5.086, 0.791], [4.347, 1.476, 6.386], [9.488, 0.759, 9.244], [10.544, 3.528, 10.031], [8.91, 1.331, 3.669], [9.294, 2.49, 5.948], [7.206, 9.784, 9.572], [5.939, 4.986, 5.926], [4.292, 3.499, 4.752], [6.574, 2.693, 9.565], [2.122, 0.206, 6.867], [0.325, 4.018, 2.052], [6.683, 5.303, 8.559], [4.48, 3.244, 0.651], [7.579, 7.254, 10.357], [9.445, 0.214, 1.322], [3.025, 2.507, 2.771], [3.672, 0.689, 9.201], [5.885, 10.203, 7.316], [1.914, 2.32, 5.123], [2.103, 4.683, 3.883], [3.216, 7.911, 5.06]], "Si": [[0.598, 4.966, 3.348], [3.957, 7.552, 6.458], [3.626, 2.079, 1.368], [2.832, 3.261, 4.152], [2.968, 8.99, 3.847], [0.844, 3.647, 8.72], [8.557, 1.332, 2.089], [2.164, 1.163, 9.67], [0.291, 8.037, 2.442], [1.733, 0.721, 5.382], [9.339, 1.06, 5.183], [9.756, 4.048, 6.06], [7.908, 8.397, 9.245], [9.88, 3.867, 0.839], [7.817, 6.113, 0.852], [3.424, 5.191, 8.434], [8.053, 8.023, 3.169]], "Ta": [[5.699, 10.294, 2.66], [5.634, 4.193, 10.076], [6.891, 9.314, 5.949], [10.164, 10.025, 10.343], [3.925, 0.015, 7.493], [7.045, 6.065, 6.969], [5.208, 3.219, 6.412]], "Y": [[7.5, 1.078, 8.484]]}}, "structure_relaxed_by_dft": {"cubic_cell_side_angstrom": 10.622, "positions_angstrom": {"O": [[6.002, 10.245, 4.534], [3.606, 8.735, 7.511], [1.305, 10.443, 9.903], [1.961, 4.825, 8.903], [6.76, 2.398, 6.628], [1.596, 2.223, 8.61], [4.498, 0.642, 1.512], [7.544, 7.952, 4.705], [2.326, 1.874, 0.492], [0.107, 4.047, 7.37], [9.558, 8.527, 3.266], [4.293, 5.686, 9.75], [4.262, 8.998, 2.937], [5.576, 7.62, 6.29], [0.165, 0.345, 5.174], [8.583, 5.107, 6.435], [7.648, 7.977, 7.577], [0.387, 6.423, 2.848], [8.332, 10.604, 6.002], [9.196, 5.307, 0.533], [10.317, 4.531, 4.657], [9.529, 8.68, 9.205], [1.611, 8.638, 3.083], [8.793, 2.762, 1.326], [4.362, 3.872, 8.112], [3.45, 6.164, 7.148], [7.928, 6.629, 2.339], [6.955, 1.045, 2.179], [0.083, 8.474, 0.952], [2.754, 10.439, 4.489], [7.042, 8.988, 2.282], [6.623, 5.101, 0.705], [4.222, 1.569, 6.571], [9.46, 0.8, 9.3], [10.568, 3.524, 10.061], [8.956, 1.384, 3.671], [9.335, 2.448, 6.005], [7.182, 9.816, 9.471], [5.855, 5.046, 5.99], [4.328, 3.449, 4.752], [6.601, 2.771, 9.43], [2.073, 0.192, 6.897], [0.294, 3.976, 2.085], [6.684, 5.403, 8.537], [4.549, 3.198, 0.612], [7.628, 7.309, 10.315], [9.379, 0.206, 1.336], [3.132, 2.446, 2.766], [3.65, 0.659, 9.244], [5.818, 10.246, 7.228], [1.936, 2.267, 5.081], [2.126, 4.618, 3.853], [3.202, 7.849, 5.068]], "Si": [[0.609, 4.923, 3.363], [3.943, 7.551, 6.473], [3.693, 2.033, 1.342], [2.875, 3.21, 4.129], [2.953, 8.938, 3.875], [0.855, 3.659, 8.742], [8.541, 1.355, 2.1], [2.148, 1.17, 9.698], [0.269, 8.006, 2.464], [1.722, 0.687, 5.396], [9.339, 1.048, 5.186], [9.755, 4.024, 6.083], [7.922, 8.444, 9.181], [9.872, 3.877, 0.851], [7.853, 6.146, 0.791], [3.445, 5.235, 8.476], [8.04, 8.011, 3.149]], "Ta": [[5.712, 10.257, 2.635], [5.62, 4.207, 10.039], [6.869, 9.317, 5.95], [10.147, 10.047, 10.365], [3.861, 0.007, 7.528], [7.045, 6.082, 6.931], [5.192, 3.232, 6.435]], "Y": [[7.531, 1.108, 8.425]]}}, "run_times": ["a learned potential's quench at 7 K/ps in LAMMPS, 4 melts to a run, 4 runs (402 atoms): 3,258 to 3,623 s each on 4 vCPUs (AMD EPYC).", "a learned potential's quench of 6 small cells in LAMMPS (81 atoms): 297 s on 4 vCPUs (AMD EPYC).", "r²SCAN relaxation, 6 runs (78 to 81 atoms): 41 to 71 s each on 16 vCPUs (AMD EPYC, Intel Xeon).", "r²SCAN single point, 6 runs (78 to 81 atoms): 7 to 16 s each on 16 vCPUs (AMD EPYC, Intel Xeon).", "HSE06 single point, 6 runs (78 to 81 atoms): 13 to 28 s each on 16 vCPUs (AMD EPYC, Intel Xeon)."]}